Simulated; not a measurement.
{"material": "amorphous Al₄₂Si₄₀Ta₁₈ oxynitride with 21% N", "family": "silicate, aluminate and oxynitride glasses", "design": {"Al": 42, "Mg": 0, "Sr": 0, "La": 0, "Y": 0, "Sc": 0, "Ta": 18, "Ti": 0, "nitrogen": 21}, "nominal_atomic_percent": {"Al": 15.55, "Si": 14.81, "Ta": 6.66, "O": 49.76, "N": 13.23}, "method": "One small cell of this glass, which a learned potential quenched from the melt. r²SCAN in the DFT code relaxed the atoms without spin, in a cell whose volume the potential had set, and HSE06 was run on the result. A gap lies between a cell's highest filled and lowest empty levels at Γ, so tail and defect states count. The formation energy is from the elements' crystals and O₂ and N₂ molecules, with no correction. The quench is many orders of magnitude faster than any real melt's, and the glass has no hydrogen or pores, so a deposited film may be denser or lighter. This composition may crystallise, unmix or lose nitrogen when it is really melted.", "check_against_measurements": "None of these values has been checked against measurements.", "atoms_in_the_cell": {"Al": 13, "N": 11, "O": 42, "Si": 12, "Ta": 6}, "shows_crystalline_order": false, "formation_energy_ev_per_atom": -2.522, "r2scan_gap_ev": 2.709, "hse06_gap_ev": 3.705, "relaxation": {"converged": true, "steps": 9, "energy_change_ev": -0.269, "largest_force_left_ev_per_angstrom": 0.023}, "structure_from_the_learned_potential": {"cubic_cell_side_angstrom": 10.35, "positions_angstrom": {"Al": [[7.976, 0.229, 8.09], [9.296, 3.857, 2.932], [0.836, 6.613, 5.267], [8.625, 7.073, 3.205], [8.691, 9.302, 0.497], [5.948, 5.956, 6.848], [5.277, 7.159, 4.1], [3.725, 4.995, 4.742], [1.45, 10.246, 0.927], [4.559, 9.325, 0.684], [3.602, 1.902, 9.749], [2.556, 4.714, 9.74], [8.336, 7.549, 8.116]], "N": [[1.15, 2.199, 6.31], [7.442, 3.684, 3.291], [3.37, 1.707, 7.899], [0.729, 4.621, 0.159], [4.527, 9.362, 7.287], [2.955, 3.649, 5.584], [1.198, 8.021, 4.127], [1.917, 10.254, 2.662], [7.175, 10.03, 6.529], [8.103, 6.476, 9.879], [0.672, 7.445, 9.593]], "O": [[2.471, 2.289, 3.484], [2.176, 5.778, 4.147], [1.418, 6.862, 6.874], [3.866, 7.453, 3.063], [1.959, 1.461, 0.163], [6.666, 7.571, 7.243], [4.892, 4.88, 3.452], [2.77, 8.998, 0.293], [9.126, 1.007, 6.921], [7.12, 5.1, 5.92], [9.219, 3.629, 6.423], [5.596, 5.473, 8.493], [5.237, 1.841, 3.752], [6.855, 6.498, 3.31], [9.569, 2.759, 1.537], [8.915, 5.953, 7.567], [1.71, 9.301, 7.937], [4.859, 0.636, 10.258], [10.131, 10.303, 0.51], [2.162, 4.139, 8.155], [4.566, 10.023, 2.274], [5.425, 7.89, 0.212], [9.693, 8.371, 7.237], [8.493, 8.529, 4.223], [3.166, 6.348, 9.938], [5.676, 8.608, 4.919], [2.746, 10.256, 5.049], [1.639, 7.0, 1.644], [9.11, 7.889, 1.572], [0.281, 3.519, 4.017], [6.198, 5.092, 1.216], [7.731, 1.024, 3.836], [4.695, 6.22, 5.61], [7.127, 9.969, 0.961], [6.513, 2.025, 1.486], [9.343, 5.573, 2.316], [8.259, 9.113, 9.094], [3.624, 3.498, 10.34], [10.073, 2.501, 8.715], [0.038, 0.081, 4.783], [9.529, 5.961, 4.98], [7.243, 1.32, 9.254]], "Si": [[6.516, 0.953, 0.287], [9.987, 2.374, 7.064], [2.293, 7.136, 3.162], [8.691, 5.153, 6.211], [5.934, 8.914, 6.482], [1.293, 9.686, 4.098], [6.382, 4.926, 2.841], [1.592, 2.94, 4.732], [2.151, 7.452, 0.124], [6.738, 2.13, 3.106], [2.523, 3.008, 7.091], [0.755, 7.938, 7.894]], "Ta": [[8.479, 10.163, 5.07], [6.186, 6.248, 10.095], [3.636, 0.762, 3.433], [9.813, 6.28, 0.448], [0.379, 2.745, 0.112], [3.022, 10.312, 7.058]]}}, "structure_relaxed_by_dft": {"cubic_cell_side_angstrom": 10.35, "positions_angstrom": {"Al": [[7.973, 0.266, 8.103], [9.303, 3.823, 2.913], [0.841, 6.585, 5.248], [8.643, 7.035, 3.267], [8.714, 9.317, 0.508], [5.936, 5.944, 6.84], [5.274, 7.202, 4.118], [3.719, 4.992, 4.731], [1.479, 10.275, 0.931], [4.572, 9.342, 0.621], [3.646, 1.946, 9.738], [2.575, 4.722, 9.724], [8.322, 7.613, 8.056]], "N": [[1.17, 2.144, 6.316], [7.445, 3.666, 3.299], [3.354, 1.723, 7.917], [0.742, 4.631, 0.179], [4.493, 9.409, 7.272], [2.91, 3.705, 5.624], [1.165, 7.992, 4.104], [1.962, 10.185, 2.659], [7.18, 10.037, 6.551], [8.089, 6.44, 9.895], [0.629, 7.438, 9.574]], "O": [[2.527, 2.204, 3.581], [2.171, 5.777, 4.115], [1.395, 6.862, 6.864], [3.874, 7.439, 3.074], [2.002, 1.515, 0.219], [6.625, 7.583, 7.212], [4.871, 4.79, 3.442], [2.771, 9.01, 0.24], [9.105, 1.039, 6.909], [7.119, 5.071, 5.943], [9.299, 3.678, 6.45], [5.608, 5.464, 8.497], [5.263, 1.744, 3.799], [6.835, 6.473, 3.354], [9.569, 2.74, 1.496], [8.914, 6.022, 7.559], [1.657, 9.322, 7.927], [4.904, 0.651, 10.217], [10.173, 10.265, 0.512], [2.077, 4.119, 8.181], [4.559, 10.032, 2.214], [5.441, 7.896, 0.145], [9.678, 8.427, 7.186], [8.448, 8.53, 4.24], [3.154, 6.374, 9.892], [5.615, 8.685, 4.907], [2.747, 10.158, 5.061], [1.666, 7.025, 1.619], [9.108, 7.876, 1.598], [0.302, 3.485, 3.996], [6.173, 5.095, 1.23], [7.783, 1.024, 3.831], [4.703, 6.225, 5.583], [7.151, 9.97, 0.98], [6.496, 2.022, 1.515], [9.328, 5.554, 2.311], [8.241, 9.119, 9.104], [3.718, 3.559, 10.292], [10.089, 2.484, 8.723], [0.05, 0.06, 4.784], [9.5, 5.979, 4.969], [7.293, 1.354, 9.298]], "Si": [[6.547, 0.955, 0.312], [10.008, 2.376, 7.078], [2.298, 7.143, 3.145], [8.692, 5.169, 6.239], [5.908, 8.954, 6.478], [1.267, 9.653, 4.069], [6.362, 4.903, 2.866], [1.606, 2.917, 4.758], [2.134, 7.47, 0.088], [6.732, 2.104, 3.137], [2.495, 3.008, 7.118], [0.726, 7.957, 7.849]], "Ta": [[8.491, 10.162, 5.093], [6.164, 6.222, 10.104], [3.653, 0.665, 3.496], [9.764, 6.314, 0.451], [0.41, 2.777, 0.107], [2.972, 10.348, 7.057]]}}, "run_times": ["a learned potential's quench at 7 K/ps in LAMMPS, 4 melts to a run, 4 runs (400 to 402 atoms): 4,178 to 4,862 s each on 4 vCPUs (AMD EPYC).", "a learned potential's quench of 6 small cells in LAMMPS (84 atoms): 255 s on 4 vCPUs (AMD EPYC).", "r²SCAN relaxation, 6 runs (78 to 84 atoms): 41 to 93 s each on 16 vCPUs (Intel Xeon).", "r²SCAN single point, 6 runs (78 to 84 atoms): 8 to 22 s each on 16 vCPUs (AMD EPYC, Intel Xeon).", "HSE06 single point, 6 runs (78 to 84 atoms): 13 to 45 s each on 16 vCPUs (AMD EPYC, Intel Xeon)."]}